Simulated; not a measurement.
{"material": "amorphous Si₉₀Ti₁₀ oxide", "family": "silicate, aluminate and oxynitride glasses", "design": {"Al": 0, "Mg": 0, "Sr": 0, "La": 0, "Y": 0, "Sc": 0, "Ta": 0, "Ti": 10, "nitrogen": 0}, "nominal_atomic_percent": {"Si": 30.0, "Ti": 3.33, "O": 66.67}, "method": "One small cell of this glass, which a learned potential quenched from the melt. r²SCAN in the DFT code relaxed the atoms without spin, in a cell whose volume the potential had set, and HSE06 was run on the result. A gap lies between a cell's highest filled and lowest empty levels at Γ, so tail and defect states count. The formation energy is from the elements' crystals and O₂ and N₂ molecules, with no correction. The quench is many orders of magnitude faster than any real melt's, and the glass has no hydrogen or pores, so a deposited film may be denser or lighter. This composition may crystallise or unmix when it is really melted.", "check_against_measurements": "None of these values has been checked against measurements.", "atoms_in_the_cell": {"O": 54, "Si": 24, "Ti": 3}, "shows_crystalline_order": false, "formation_energy_ev_per_atom": -2.925, "r2scan_gap_ev": 4.385, "hse06_gap_ev": 5.765, "relaxation": {"converged": true, "steps": 7, "energy_change_ev": -0.082, "largest_force_left_ev_per_angstrom": 0.021}, "structure_from_the_learned_potential": {"cubic_cell_side_angstrom": 10.761, "positions_angstrom": {"O": [[6.48, 9.315, 10.206], [9.131, 1.915, 7.151], [2.588, 5.373, 3.741], [5.159, 1.753, 8.506], [7.307, 5.914, 9.08], [4.213, 6.077, 1.788], [8.654, 4.832, 7.051], [5.184, 1.484, 4.673], [7.013, 10.719, 2.738], [4.243, 9.933, 9.088], [4.404, 3.598, 2.963], [7.742, 7.504, 5.567], [10.756, 6.238, 6.515], [2.582, 4.021, 1.319], [9.45, 9.992, 3.569], [2.097, 7.352, 5.716], [3.784, 10.207, 4.155], [9.177, 5.539, 4.581], [7.437, 6.656, 3.028], [9.75, 1.768, 9.69], [3.049, 7.816, 3.239], [0.272, 4.839, 0.825], [9.193, 0.294, 1.219], [8.252, 8.65, 1.591], [3.73, 0.315, 6.753], [4.4, 3.887, 5.502], [6.928, 8.936, 7.687], [5.0, 7.31, 9.359], [10.508, 3.582, 5.639], [7.663, 3.232, 8.859], [3.232, 3.615, 8.034], [9.657, 4.978, 9.446], [2.666, 1.225, 9.03], [5.542, 4.98, 7.363], [0.757, 2.084, 1.051], [0.085, 8.848, 5.439], [9.013, 8.895, 9.216], [7.69, 0.458, 8.855], [1.394, 3.451, 9.739], [5.212, 4.687, 10.011], [0.618, 8.355, 7.936], [6.627, 5.176, 4.972], [8.625, 9.991, 6.07], [0.998, 2.214, 7.383], [0.078, 7.243, 10.236], [0.419, 9.943, 10.149], [8.939, 6.226, 0.946], [4.431, 6.509, 5.273], [10.636, 0.812, 5.384], [4.065, 8.562, 0.659], [2.85, 1.942, 4.679], [6.176, 9.558, 5.278], [5.479, 8.4, 2.765], [6.463, 6.738, 0.64]], "Si": [[7.734, 6.252, 4.531], [5.964, 6.142, 9.968], [3.772, 0.664, 5.191], [4.226, 2.814, 4.348], [1.237, 3.574, 0.568], [8.301, 4.756, 8.607], [10.137, 5.855, 10.726], [7.755, 7.114, 1.537], [8.518, 1.819, 8.635], [5.255, 5.208, 5.794], [10.618, 8.614, 9.37], [8.446, 10.092, 2.295], [10.529, 2.12, 6.359], [2.033, 2.643, 8.52], [3.418, 4.808, 2.43], [7.563, 9.608, 9.017], [4.191, 7.705, 2.055], [3.001, 6.782, 4.516], [0.682, 7.708, 6.429], [4.923, 8.798, 10.028], [9.916, 10.129, 5.105], [7.374, 8.962, 6.153], [4.01, 0.595, 8.351], [9.836, 5.026, 5.96]], "Ti": [[5.578, 9.972, 3.657], [10.568, 0.768, 0.174], [4.981, 3.648, 8.506]]}}, "structure_relaxed_by_dft": {"cubic_cell_side_angstrom": 10.761, "positions_angstrom": {"O": [[6.505, 9.31, 10.199], [9.148, 1.924, 7.151], [2.563, 5.401, 3.739], [5.134, 1.799, 8.468], [7.317, 5.887, 9.1], [4.152, 6.079, 1.764], [8.653, 4.819, 7.047], [5.207, 1.581, 4.732], [7.012, 10.691, 2.762], [4.285, 9.943, 9.084], [4.402, 3.643, 2.997], [7.803, 7.51, 5.515], [10.719, 6.262, 6.475], [2.558, 3.974, 1.352], [9.466, 10.019, 3.548], [2.08, 7.371, 5.71], [3.845, 10.273, 4.126], [9.158, 5.484, 4.56], [7.423, 6.57, 3.006], [9.779, 1.689, 9.662], [3.035, 7.843, 3.219], [0.271, 4.842, 0.842], [9.162, 0.238, 1.176], [8.236, 8.617, 1.635], [3.745, 0.307, 6.745], [4.321, 3.952, 5.549], [6.986, 8.888, 7.688], [5.012, 7.312, 9.344], [10.532, 3.592, 5.649], [7.717, 3.218, 8.897], [3.206, 3.635, 8.082], [9.697, 4.993, 9.417], [2.681, 1.212, 9.029], [5.504, 5.044, 7.391], [0.708, 2.064, 1.086], [0.08, 8.864, 5.417], [9.042, 8.921, 9.261], [7.672, 0.45, 8.812], [1.358, 3.4, 9.766], [5.195, 4.682, 10.018], [0.588, 8.362, 7.92], [6.598, 5.197, 5.017], [8.628, 10.004, 6.049], [1.013, 2.205, 7.379], [0.108, 7.238, 10.237], [0.478, 9.925, 10.169], [8.922, 6.217, 0.898], [4.414, 6.558, 5.25], [10.647, 0.824, 5.376], [4.084, 8.577, 0.653], [2.862, 1.966, 4.711], [6.167, 9.511, 5.291], [5.476, 8.351, 2.765], [6.444, 6.757, 0.619]], "Si": [[7.73, 6.223, 4.519], [5.957, 6.128, 9.954], [3.821, 0.711, 5.19], [4.218, 2.869, 4.393], [1.2, 3.54, 0.603], [8.327, 4.738, 8.614], [10.152, 5.856, 10.714], [7.744, 7.086, 1.531], [8.533, 1.8, 8.631], [5.211, 5.261, 5.816], [10.649, 8.617, 9.39], [8.436, 10.08, 2.295], [10.541, 2.127, 6.352], [2.026, 2.619, 8.546], [3.387, 4.805, 2.439], [7.59, 9.599, 9.017], [4.172, 7.698, 2.039], [2.978, 6.816, 4.498], [0.659, 7.724, 6.411], [4.949, 8.797, 10.023], [9.922, 10.15, 5.088], [7.408, 8.947, 6.138], [4.027, 0.601, 8.339], [9.826, 5.021, 5.948]], "Ti": [[5.604, 9.906, 3.657], [10.561, 0.725, 0.185], [4.945, 3.681, 8.496]]}}, "run_times": ["a learned potential's quench at 7 K/ps in LAMMPS, 4 melts to a run, 4 runs (399 atoms): 2,627 to 3,083 s each on 4 vCPUs (Intel Xeon).", "a learned potential's quench of 6 small cells in LAMMPS (81 atoms): 239 s on 4 vCPUs (AMD EPYC).", "r²SCAN relaxation, 6 runs (78 to 81 atoms): 16 to 62 s each on 16 vCPUs (AMD EPYC, Intel Xeon).", "r²SCAN single point, 6 runs (78 to 81 atoms): 6 to 16 s each on 16 vCPUs (AMD EPYC, Intel Xeon).", "HSE06 single point, 6 runs (78 to 81 atoms): 13 to 71 s each on 16 vCPUs (AMD EPYC, Intel Xeon)."]}